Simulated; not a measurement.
{"series": "Tensile strength of the Σ9 (221)[1-10] symmetric tilt boundary of NiAl (CsCl type) with guests, at 4.1 atoms per nm²", "what_changes": "the guest", "about": "These values are gathered from the members' own records, and the series may have further members that aren't given here. A pair of members is compared in the methods that have both. The methods disagree on it if two put it in opposite orders, each by more than any stated margin, and it's otherwise too close to tell if one is within that margin. Signs are counted likewise. A percentage is null where the mean size is within the margin. Agreement between methods doesn't show that they're right.", "quantities": [{"quantity": "the ideal tensile strength, in GPa", "methods_and_checks": ["Plane-wave PAW DFT in VASP 6.6.1 (our patched build, which its runs name), at 0 K, without vibrations or spin–orbit coupling. A periodic bicrystal is stretched along its boundaries' normal, with its width held at the bulk's and no shear strain, and its atoms are relaxed at each step. The strength is the highest normal stress on that path. r²SCAN, PBEsol and RPBE each have a path of their own, on their own lattice and with their own random shaking. The cell is too small for a crack or a dislocation to start locally, so this is an ideal strength, far above a real one. In our tests, other shaking and a finer k-mesh changed 15 strengths of six boundaries by a median 2%, but one by over 10% (Cu with Bi), and moved Cu's stresses before the peak by up to 9% of its strength, and Al's by about 5%. Merely rerunning an Ir boundary that rearranges changed its strength by up to 12%. Doubling the cell's narrow side lowered the strength of Mo's Σ5 (310) by 11%, and made the Σ3 (111) of Mo and W give way sooner too, but didn't change that of NiAl's Σ5 (310). A second code, our DFT code, with the unstretched cell's height and shear relaxed, gave seven r²SCAN strengths from 5% lower to 0.5% higher. Guests' effects on this strength in compounds have no lab check."], "members": [{"member": "B as an interstitial", "note": "Of its clean, unstrained form in our DFT code: few or none of the search's random starts led straight to this form, so a lower one may well exist. In r²SCAN, PBEsol and RPBE, the boundary with B gave way in part before its highest stress, so that is a rearranged structure's, and may depend much on the steps and the shaking.", "r²SCAN": 18.6, "PBEsol": 19.4, "RPBE": 16.2}, {"member": "Zr in place of Al", "note": "Of its clean, unstrained form in our DFT code: few or none of the search's random starts led straight to this form, so a lower one may well exist. In r²SCAN, the boundary with Zr gave way in part before its highest stress, so that is a rearranged structure's, and may depend much on the steps and the shaking.", "r²SCAN": 21.9, "PBEsol": 22.0, "RPBE": 18.7}, {"member": "Zr in place of Ni", "note": "Of its clean, unstrained form in our DFT code: few or none of the search's random starts led straight to this form, so a lower one may well exist. In PBEsol and RPBE, the boundary with Zr gave way in part before its highest stress, so that is a rearranged structure's, and may depend much on the steps and the shaking.", "r²SCAN": 15.9, "PBEsol": 18.8, "RPBE": 16.7}], "agreement": {"margin": 1.1, "all methods": {"on_each_member's_sign": {"agree": 3, "disagree": 0}, "on_each_pair's_order": {"agree": 2, "disagree": 0, "too_close_to_tell": 1}}, "PBEsol against r²SCAN": {"on_each_member's_sign": {"agree": 3, "disagree": 0}, "on_each_pair's_order": {"agree": 2, "disagree": 0, "too_close_to_tell": 1}, "mean_difference": 1.27, "mean_absolute_difference_as_percent_of_the_mean_size": 6.7, "mean_absolute_difference_in_changes_between_members_as_percent_of_their_mean_size": 46.7}, "RPBE against r²SCAN": {"on_each_member's_sign": {"agree": 3, "disagree": 0}, "on_each_pair's_order": {"agree": 2, "disagree": 0, "too_close_to_tell": 1}, "mean_difference": -1.6, "mean_absolute_difference_as_percent_of_the_mean_size": 11.3, "mean_absolute_difference_in_changes_between_members_as_percent_of_their_mean_size": 66.7}}}, {"quantity": "its change from that of the clean boundary, in per cent", "methods_and_checks": ["Plane-wave PAW DFT in VASP 6.6.1 (our patched build, which its runs name), at 0 K, without vibrations or spin–orbit coupling. A periodic bicrystal is stretched along its boundaries' normal, with its width held at the bulk's and no shear strain, and its atoms are relaxed at each step. The strength is the highest normal stress on that path. r²SCAN, PBEsol and RPBE each have a path of their own, on their own lattice and with their own random shaking. The cell is too small for a crack or a dislocation to start locally, so this is an ideal strength, far above a real one. In our tests, other shaking and a finer k-mesh changed 15 strengths of six boundaries by a median 2%, but one by over 10% (Cu with Bi), and moved Cu's stresses before the peak by up to 9% of its strength, and Al's by about 5%. Merely rerunning an Ir boundary that rearranges changed its strength by up to 12%. Doubling the cell's narrow side lowered the strength of Mo's Σ5 (310) by 11%, and made the Σ3 (111) of Mo and W give way sooner too, but didn't change that of NiAl's Σ5 (310). A second code, our DFT code, with the unstretched cell's height and shear relaxed, gave seven r²SCAN strengths from 5% lower to 0.5% higher. Guests' effects on this strength in compounds have no lab check."], "members": [{"member": "B as an interstitial", "note": "Of its clean, unstrained form in our DFT code: few or none of the search's random starts led straight to this form, so a lower one may well exist. In r²SCAN, PBEsol and RPBE, the boundary with B gave way in part before its highest stress, so that is a rearranged structure's, and may depend much on the steps and the shaking.", "r²SCAN": -17.6, "PBEsol": -12.9, "RPBE": -12.4}, {"member": "Zr in place of Al", "note": "Of its clean, unstrained form in our DFT code: few or none of the search's random starts led straight to this form, so a lower one may well exist. In r²SCAN, the boundary with Zr gave way in part before its highest stress, so that is a rearranged structure's, and may depend much on the steps and the shaking.", "r²SCAN": -3.1, "PBEsol": -1.4, "RPBE": 1.1}, {"member": "Zr in place of Ni", "note": "Of its clean, unstrained form in our DFT code: few or none of the search's random starts led straight to this form, so a lower one may well exist. In PBEsol and RPBE, the boundary with Zr gave way in part before its highest stress, so that is a rearranged structure's, and may depend much on the steps and the shaking.", "r²SCAN": -29.4, "PBEsol": -15.9, "RPBE": -10.1}], "agreement": {"margin": 10.0, "all methods": {"on_each_member's_sign": {"agree": 2, "disagree": 0, "too_close_to_tell": 1}, "on_each_pair's_order": {"agree": 2, "disagree": 0, "too_close_to_tell": 1}}, "PBEsol against r²SCAN": {"on_each_member's_sign": {"agree": 2, "disagree": 0, "too_close_to_tell": 1}, "on_each_pair's_order": {"agree": 2, "disagree": 0, "too_close_to_tell": 1}, "mean_difference": 6.63, "mean_absolute_difference_as_percent_of_the_mean_size": 39.7, "mean_absolute_difference_in_changes_between_members_as_percent_of_their_mean_size": 44.9}, "RPBE against r²SCAN": {"on_each_member's_sign": {"agree": 2, "disagree": 0, "too_close_to_tell": 1}, "on_each_pair's_order": {"agree": 2, "disagree": 0, "too_close_to_tell": 1}, "mean_difference": 9.57, "mean_absolute_difference_as_percent_of_the_mean_size": 57.3, "mean_absolute_difference_in_changes_between_members_as_percent_of_their_mean_size": 57.4}}}]}